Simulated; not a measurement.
{"film": "amorphous In–Ga oxide (In:Ga = 3:1)", "defect": "one added F", "series": "Added F atoms in amorphous In–Ga oxide (In:Ga = 3:1), from site to site", "method": "Plane-wave PAW DFT in our DFT code, at the one k-point (¼, ¼, ¼) and at the film's own fixed lattice. r²SCAN found the structures, with the middle of a smooth cutoff at 330 eV in the searches and then at 540 eV. HSE06, DD-PBE0 and HISS are single points at those structures, at 510 eV. DD-PBE0 has 1/ε∞ = 0.255 of exact exchange, by the film's calculated ε∞, and HISS is a double range-separated hybrid. An even number of electrons was relaxed without spin, and then tested for a lower magnetic state in r²SCAN, but not in the hybrids. \"HSE06, relaxed\" is no single point, but has each structure converged again in HSE06. At each charge DFT relaxed starting structures about the site. Where a first round of those gave a form of the wanted sort, with an even number of electrons, a learned potential proposed more. The lowest form of that sort was taken, which needn't be the lowest in the cell. Where hops were searched, it then settled, step by step, into any lower minimum that it reaches with its charge kept, either over less than 0.2 eV or, if that minimum is no hop away, by a way no higher than its lowest hop. The film wasn't annealed about it. Only the ion F⁻ was searched, between the film's atoms or in the place of an O that it pushes out. The first starts lay within about 3.5 Å of the chosen O, and were followed wherever they relaxed to. A hop moves the defect by over 1.5 Å, or changes which anions are bonded to each other. It keeps its charge all the way, and in r²SCAN has a barrier back of at least 0.15 eV. Ways on which the charge leaves for a band weren't aimed at, and don't count. A move of under 2.5 Å counts only if the ion both loses a metal and gains one. Changing places with an O was hardly searched. A hop may only cross the void that it's in, and leaving that can take several times as much, so the lowest doesn't show how mobile it is. A hop's barrier is r²SCAN's highest saddle over the start, with no zero-point energy or correction for images. Where it has several, those within 0.1 eV of that one were tested too, and some lower ones, as where its prefactor is large. Its rate adds the waiting time over any of them that lengthens the wait by a quarter or more in some method. An untested one may still be the slowest. A rate is along that one way, and counts no time in any minimum but the start. A hop's end may fall further. A single hop may be undone, so these aren't the activation energies of diffusion. Climbing-image nudged elastic bands (NEBs) ran towards the likeliest neighbouring minima. A saddle was sought at each hump, and any that converged was relaxed down both sides, until saddles, or NEBs with no hump, joined the two ends, or a few rounds had run. The lowest hops found are given, with each sort of end in turn. Rates are from harmonic transition-state theory with quantum modes and no thermal expansion, times Skodje and Truhlar's tunnelling factor for a parabolic barrier. A prefactor is one saddle's rate divided by exp(−barrier/kT), so it includes the zero-point energy, which the barrier leaves out. Every method's rate has r²SCAN's prefactor, in which any other mode within 15 cm⁻¹ of zero counts as 15. The modes are the whole cell's, at the lower cutoff. Structures and charges are r²SCAN's. A way that was still unjoined after a few rounds of NEBs was dropped, unless those put it under every joined hop, in which case more were run. In, Ga and Zn count as bonded to O, F or N within 2.65, 2.35 and 2.5 Å, and to Cl within 0.35 more. Two anions are bonded within 2.1 Å, or 2.3 with Cl. A metal's count of O leaves out an added O₂. Its bond to O is broken or made if it passes that length by 0.15 Å on both sides.", "film's_making": "The film is modelled by 8 cubic, periodic and stoichiometric cells of 180 atoms, with no surface and no hydrogen of their own. A learned potential cooled each from a melt, at 10 K/ps from 1,900 to 700 K, at no pressure. r²SCAN relaxed the cells to zero pressure, though a cube keeps a shear stress of about 1 GPa, and aged them: it put a vacancy (neutral, and +2) or a proton at each O, or a hydride beside each metal atom, relaxed, undid that and relaxed again, and kept any form that was over 0.04 eV lower with no O–O or metal–metal bond. A wider search can still find lower ones. A sputtered or ALD film isn't made so, and its structure may differ.", "known_errors": "At 14 sites of seven such defects in two compositions, r²SCAN's search was repeated with about twice the starts and paths. Two, of F and Cl in an O's place, found lower starts and hadn't ended. Of the others' 14 lowest barriers, eight stayed within 0.05 eV, and six fell, by 3 to 23%, so a lower hop is often missed. Converged again in cells four times as large, in r²SCAN at the lower cutoff, 13 barriers moved by 0.06 eV (root mean square; 4% of their mean), and one of them by about 20%. Another, which moves 26 atoms, didn't converge there. At the same structures, 94 r²SCAN barriers, none of them O₂'s, differed in VASP by 0.05 eV (root mean square; 4% of their mean), and the oxide ion's by 9%. Against the RPA at the same structures, 131 barriers of F, Cl, N₂ and the oxide ion differed by 8% in r²SCAN, 4% in HSE06, 5% in DD-PBE0 and 14% in HISS (root mean squares, over their mean of 1.3 eV). These defects' prefactors weren't tested, and nor was the harmonic approximation.", "lab_check": "We know of no measured barrier or rate that is surely this defect's, so these values are unchecked.", "cell": {"atoms": "In54 Ga18 O108", "side_Å": 13.35, "film's_density_g/cm³": 6.51}, "site": "cell 3, site 142, an O that was chosen at random, apart from its cell's others", "charges": [{"charge": "−1", "start": {"it_is": "a fluoride ion", "its_anions": [{"atom": "F", "its_metals_(and_how_many_O_each_has)": "Ga at 2.05 Å (5 O), Ga at 2.07 Å (4 O), In at 2.19 Å (6 O)", "Bader_charge_e": -0.8}]}, "search": "21 relaxations at neighbouring places, 25 NEBs and 28 saddles, some of which may be the same", "hops": [{"hop": "F moves to another place", "its_move_Å": 3.65, "its_metals": {"kept": "none", "lost": "InGa2", "gained": "In2"}, "saddles_on_the_way": 1, "film's_change": {"furthest_move": "F by 3.65 Å", "move_over_0.5_Å": "1 F and 1 O", "bonds_broken": "2 In–O", "bonds_made": "1 In–O"}, "saddle": {"its_unstable_mode_moves_most": "F", "its_anions": [{"atom": "F", "its_metals_(and_how_many_O_each_has)": "Ga at 1.93 Å (3 O), In at 2.22 Å (6 O)", "Bader_charge_e": -0.79}], "atoms_within_3.5_Å_of_the_moving_F_xyz": "F 0.00 0.00 0.00; Ga -0.44 -1.68 -0.85; In 1.36 0.82 1.55; O 1.31 -0.38 -1.93; Ga 0.94 1.43 -1.67; O -0.29 -0.51 2.48; O -1.99 -1.58 0.21; O -0.55 2.13 1.56; O -0.81 1.94 -1.89; O 1.90 2.23 -0.25; O 3.04 -0.25 0.71; In -1.82 2.58 -0.01; O -1.07 -1.52 -2.57; Ga -1.73 -1.83 2.19; O 0.35 -3.35 -0.70", "imaginary_wavenumber_cm⁻¹": 64}, "end": {"it_is": "a fluoride ion", "its_anions": [{"atom": "F", "its_metals_(and_how_many_O_each_has)": "In at 2.17 Å (5 O), In at 2.24 Å (5 O)", "Bader_charge_e": -0.8}]}, "end_over_the_start_eV": {"r²SCAN": 0.37, "HSE06": 0.28, "DD-PBE0": 0.28, "HISS": 0.21, "HSE06, relaxed": 0.27}, "barrier_eV": {"r²SCAN": 1.15, "HSE06": 1.04, "DD-PBE0": 1.04, "HISS": 0.94}, "barrier's_range_across_methods": {"eV": 0.2, "percent_of_their_mean": 20}, "zero-point_change_eV": 0.01, "rates": {"100 °C": {"prefactor_THz": 9.3, "log10_of_the_rate_per_second": {"r²SCAN": -2.5, "HSE06": -1.1, "DD-PBE0": -1.1, "HISS": 0.3}, "range_in_decades": 2.7}, "250 °C": {"prefactor_THz": 11.0, "log10_of_the_rate_per_second": {"r²SCAN": 2.0, "HSE06": 3.0, "DD-PBE0": 3.0, "HISS": 4.0}, "range_in_decades": 2.0}, "400 °C": {"prefactor_THz": 12.0, "log10_of_the_rate_per_second": {"r²SCAN": 4.5, "HSE06": 5.3, "DD-PBE0": 5.3, "HISS": 6.0}, "range_in_decades": 1.5}}, "notes": ["At the saddle, relaxing in HSE06 led to another structure, with a move of 0.7 Å, so that has no value."]}, {"hop": "F moves to another place", "its_move_Å": 3.02, "its_metals": {"kept": "Ga", "lost": "InGa", "gained": "InGa"}, "saddles_on_the_way": 2, "film's_change": {"furthest_move": "F by 3.02 Å", "move_over_0.5_Å": "1 F and 3 O", "bonds_broken": "1 In–O and 1 Ga–O", "bonds_made": "3 In–O"}, "saddle": {"its_unstable_mode_moves_most": "F", "its_anions": [{"atom": "F", "its_metals_(and_how_many_O_each_has)": "Ga at 1.90 Å (4 O), In at 2.31 Å (6 O)", "Bader_charge_e": -0.81}], "atoms_within_3.5_Å_of_the_moving_F_xyz": "F 0.00 0.00 0.00; Ga -1.43 1.13 -0.55; In 1.42 1.27 1.32; O 0.06 2.39 0.00; O 0.29 -2.40 -0.04; O -2.32 -0.60 -0.73; In 1.86 -1.32 -1.35; O 1.28 -0.70 2.23; Ga -0.11 -1.86 1.97; O 2.72 0.00 0.04; In -1.22 -2.35 -1.47; O 0.65 -0.69 -3.00; O -1.45 1.53 -2.37; O -1.96 -2.11 1.77; O -2.63 2.23 0.33; Ga 0.05 1.04 -3.30", "imaginary_wavenumber_cm⁻¹": 119}, "end": {"it_is": "a fluoride ion", "its_anions": [{"atom": "F", "its_metals_(and_how_many_O_each_has)": "Ga at 2.11 Å (5 O), Ga at 2.11 Å (4 O), In at 2.46 Å (6 O)", "Bader_charge_e": -0.82}]}, "end_over_the_start_eV": {"r²SCAN": 0.27, "HSE06": 0.18, "DD-PBE0": 0.18, "HISS": 0.09, "HSE06, relaxed": 0.19}, "barrier_eV": {"r²SCAN": 1.16, "HSE06": 0.98, "DD-PBE0": 0.98, "HISS": 0.82, "HSE06, relaxed": 0.98}, "barrier's_range_across_methods": {"eV": 0.34, "percent_of_their_mean": 35}, "zero-point_change_eV": 0.05, "rates": {"100 °C": {"prefactor_THz": 4.7, "log10_of_the_rate_per_second": {"r²SCAN": -3.0, "HSE06": -0.6, "DD-PBE0": -0.5, "HISS": 1.6, "HSE06, relaxed": -0.6}, "range_in_decades": 4.6}, "250 °C": {"prefactor_THz": 6.6, "log10_of_the_rate_per_second": {"r²SCAN": 1.7, "HSE06": 3.4, "DD-PBE0": 3.4, "HISS": 4.9, "HSE06, relaxed": 3.3}, "range_in_decades": 3.3}, "400 °C": {"prefactor_THz": 7.7, "log10_of_the_rate_per_second": {"r²SCAN": 4.2, "HSE06": 5.6, "DD-PBE0": 5.6, "HISS": 6.8, "HSE06, relaxed": 5.5}, "range_in_decades": 2.5}}}], "barriers_of_the_other_hops_that_were_found,_in_r²SCAN_at_the_lower_cutoff_eV": [1.61, 1.88]}], "note_on_the_runs": "A run of rough relaxations has up to four, with the time of all and the steps of the longest.", "run_times": ["rough r²SCAN relaxations of a search, in our DFT code, 6 runs (181 atoms): 176 to 974 s each on 4 vCPUs (AMD EPYC, AMD EPYC 9755).", "rough r²SCAN bands, with their saddles and descents, in our DFT code, 25 runs (181 atoms): 650 to 4,976 s each on 4 vCPUs (AMD EPYC, AMD EPYC 9755, Intel Xeon).", "r²SCAN saddle search and single point, in our DFT code, 2 runs (181 atoms): 393 to 416 s each on 8 vCPUs (AMD EPYC, AMD EPYC 9755).", "single points in HSE06, DD-PBE0, HISS, with the search for lower states, in our DFT code, 4 runs (181 atoms): 40 to 43 s each on one H100.", "HSE06 saddle search and single point, in our DFT code, 2 runs (181 atoms): 31 to 71 s each on one H100.", "r²SCAN relaxation and single point, in our DFT code, 2 runs (181 atoms): 176 to 307 s each on 8 vCPUs (AMD EPYC, AMD EPYC 9755).", "HSE06 relaxation and single point, in our DFT code, 2 runs (181 atoms): 22 s each on one H100.", "the whole cell's rough r²SCAN force constants, by finite differences, in our DFT code, 4 runs (181 atoms): 235 to 247 s each on one H100.", "single points in r²SCAN, HSE06, DD-PBE0, HISS, with the search for lower states, in our DFT code, 2 runs (181 atoms): 42 to 65 s each on one H100."]}